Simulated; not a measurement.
{"property": "segregation of a dopant, solute or vacancy to a planar fault", "host": "Ta", "host_structure": "bcc", "fault": "coherent twin boundary on (1 1 2)", "guest": "Mn on a site of Ta", "series": ["Guests on sites of Ta at the coherent twin boundary on (1 1 2) in bcc Ta"], "definition": "A segregation energy is that of the cell with the guest at a site, less that with it at the reference, 8.8 Å from the fault's middle. A negative one means that the fault binds the guest. The crystal is mirrored across the boundary. As the clean fault relaxed, its two sides moved 0.5 Å sideways from the ideal structure's.", "method": "r²SCAN, with plane waves and PAW, in a fixed periodic cell of 156 sites, in which the faults lie 18 Å apart and the guest 9.3 Å from its images. The learned potential PET-MAD, which knows no charge, relaxed 15 starts, with the guest or its neighbours pushed off each site. r²SCAN relaxed every atom, from each ideal site, keeping each start's symmetry, with each grain's centre held sideways. The plane waves faded out smoothly about a cutoff of 480 eV, with Gaussian smearing of 0.2 eV, and energies are taken to zero width. It was relaxed on 4×4×1 k-points, and its energy is on 7×6×2 (generalised). The DFT code's search for lower electronic states ran on each final structure, on the coarser mesh, and included magnetic ones. PBEsol and RPBE repeated the main sites as single points on r²SCAN's structures, at 360 and 360 eV. The structures were scaled by 0.993 for PBEsol and 1.010 for RPBE, which brings the pure host to that functional's own volume. There is no spin–orbit coupling, and no vibration or temperature. Neighbours are listed out to 3.49 Å, or to 1.22 times the nearest one's distance if that is more.", "known_errors": "These segregation energies haven't been checked against measurements. Wider or longer cells, or denser k-meshes, moved the energies of ten substitutional solutes in nonmagnetic elemental metals by 0.005 eV (5%) on average, and at most by 0.02. Larger cells weren't tried in compounds. A search with three times the starts and no symmetry changed one of 13 cases drawn at random, none of them an interstitial, by over 0.01 eV. That was Ni in TiN, by 0.06, which can leave its site in several directions. A metal's expansion is an estimate, corrected by the finer mesh's stress and a guessed stiffness, and can differ by 0.05 Å from its relaxed structure's.", "doubts": ["Some of these results are doubtful; see the notes after them."], "segregation_energy_on_the_site_nearest_the_fault's_middle_eV": {"r2SCAN": -0.063, "PBEsol": 0.084, "RPBE": 0.023}, "agreement": "The methods disagree on the sign. They span 0.147, or 259% of their mean size.", "sites": [{"height_ang": -0.67, "segregation_energy_eV": {"r2SCAN": -0.063, "PBEsol": 0.084, "RPBE": 0.023}, "r2SCAN": {"without_the_guest": {"neighbours_ang": "1 Ta at 2.810, 2 Ta at 2.856, 2 Ta at 2.862, 1 Ta at 2.909, 4 Ta at 3.054, 1 Ta at 3.258, 2 Ta at 3.385", "bader_charge_e": 0.02}, "neighbours_ang": "1 Ta at 2.797, 2 Ta at 2.820, 1 Ta at 2.827, 1 Ta at 2.840, 1 Ta at 2.854, 2 Ta at 3.046, 2 Ta at 3.059, 1 Ta at 3.204, 2 Ta at 3.382", "move_off_the_site_ang": 0.05, "bader_charge_e": -0.21, "moment_muB": 3.24, "segregation_on_the_coarser_mesh_eV": -0.053}}, {"height_ang": -2.08, "segregation_energy_eV": {"r2SCAN": 0.027, "PBEsol": -0.043, "RPBE": -0.028}, "r2SCAN": {"without_the_guest": {"neighbours_ang": "1 Ta at 2.810, 1 Ta at 2.824, 2 Ta at 2.843, 2 Ta at 2.856, 2 Ta at 2.862, 1 Ta at 3.281, 2 Ta at 3.289, 2 Ta at 3.385", "bader_charge_e": -0.04}, "neighbours_ang": "1 Ta at 2.776, 2 Ta at 2.800, 1 Ta at 2.815, 1 Ta at 2.824, 1 Ta at 2.851, 2 Ta at 2.872, 1 Ta at 3.198, 2 Ta at 3.270, 2 Ta at 3.388", "move_off_the_site_ang": 0.07, "bader_charge_e": -0.3, "moment_muB": 3.04, "segregation_on_the_coarser_mesh_eV": 0.034}}, {"height_ang": -3.38, "segregation_energy_eV": {"r2SCAN": 0.054}, "r2SCAN": {"without_the_guest": {"neighbours_ang": "2 Ta at 2.843, 3 Ta at 2.862, 2 Ta at 2.868, 1 Ta at 2.909, 1 Ta at 3.258, 2 Ta at 3.289, 2 Ta at 3.301, 1 Ta at 3.318", "bader_charge_e": 0.02}, "neighbours_ang": "2 Ta at 2.831, 1 Ta at 2.842, 1 Ta at 2.852, 3 Ta at 2.860, 1 Ta at 2.888, 1 Ta at 3.238, 2 Ta at 3.264, 3 Ta at 3.306", "move_off_the_site_ang": 0.01, "bader_charge_e": -0.24, "moment_muB": 3.14, "segregation_on_the_coarser_mesh_eV": 0.059}}, {"height_ang": -7.44, "segregation_energy_eV": {"r2SCAN": -0.017}, "r2SCAN": {"without_the_guest": {"neighbours_ang": "7 Ta at 2.862, 1 Ta at 2.866, 3 Ta at 3.302, 3 Ta at 3.309", "bader_charge_e": 0.0}, "neighbours_ang": "1 Ta at 2.845, 6 Ta at 2.851, 1 Ta at 2.855, 1 Ta at 3.287, 3 Ta at 3.297, 2 Ta at 3.305", "move_off_the_site_ang": 0.0, "bader_charge_e": -0.26, "moment_muB": 3.15, "segregation_on_the_coarser_mesh_eV": -0.015}}, {"height_ang": -8.79, "role": "the reference", "stands_at_eV": 0.0, "r2SCAN": {"without_the_guest": {"neighbours_ang": "8 Ta at 2.862, 6 Ta at 3.307", "bader_charge_e": 0.0}, "neighbours_ang": "6 Ta at 2.849, 2 Ta at 2.854, 2 Ta at 3.288, 4 Ta at 3.304", "move_off_the_site_ang": 0.0, "bader_charge_e": -0.26, "moment_muB": 3.12}}], "relaxation_volume_at_the_reference_from_the_cell's_pressure_r2SCAN_ang3": -4.2, "clean_fault_r2SCAN": {"energy_mJ_per_m2": 255, "expansion_along_the_normal_ang": 0.04, "volume_for_each_site_ang3": 18.09}, "perfect_crystal_r2SCAN": {"space_group": "Im-3m (229)", "unstrained_cell_to_which_the_indices_refer": {"a_ang": 3.305, "b_ang": 3.305, "c_ang": 3.305, "alpha": 90.0, "beta": 90.0, "gamma": 90.0}, "bulk_modulus_at_fixed_shape_and_sites_GPa": 200}, "structures_r2SCAN": {"about": "The atoms are those nearest the guest, in Å from it, with z along the fault's normal.", "cell_ang": [[0.0, -9.348, 0.0], [8.587, 4.674, 0.0], [0.0, 0.0, 35.15]], "at_a_height_of_-0.67_ang": ["Mn 0.000 0.000 0.000", "Ta -0.573 0.000 2.737", "Ta 0.839 -2.327 -1.354", "Ta 0.839 2.327 -1.354", "Ta 2.827 0.000 0.064", "Ta -2.840 0.000 0.042", "Ta -1.066 0.000 -2.647", "Ta 1.421 -2.315 1.379", "Ta 1.421 2.315 1.379", "Ta -1.442 2.320 1.376", "Ta -1.442 -2.320 1.376", "Ta 1.803 0.000 -2.648", "Ta -2.018 2.350 -1.357", "Ta -2.018 -2.350 -1.357", "Ta 2.293 0.000 2.817", "Ta -3.438 0.000 2.775", "Ta 3.700 -2.328 -1.340", "Ta 3.700 2.328 -1.340", "Ta -0.101 -2.335 -4.003", "Ta -0.101 2.335 -4.003", "Ta -0.003 -4.674 0.051", "Ta 0.363 -2.327 4.077", "Ta 0.363 2.327 4.077", "Ta -3.924 0.000 -2.650", "Ta 4.287 -2.337 1.395", "Ta 4.287 2.337 1.395"], "at_the_reference": ["Mn 0.000 0.000 0.000", "Ta 0.957 0.000 2.680", "Ta -0.957 0.000 -2.680", "Ta 0.946 -2.330 -1.341", "Ta -0.946 2.330 1.341", "Ta 0.946 2.330 -1.341", "Ta -0.946 -2.330 1.341", "Ta 2.854 0.000 0.000", "Ta -2.854 0.000 0.000", "Ta 1.896 0.000 -2.686", "Ta -1.896 0.000 2.686", "Ta 1.913 -2.335 1.342", "Ta -1.913 2.335 -1.342", "Ta 1.913 2.335 1.342", "Ta -1.913 -2.335 -1.342", "Ta 0.005 -2.335 4.030", "Ta -0.005 -2.335 -4.030", "Ta 0.005 2.335 4.030", "Ta -0.005 2.335 -4.030", "Ta -3.810 2.338 1.340", "Ta 3.810 -2.338 -1.340", "Ta -3.810 -2.338 1.340", "Ta 3.810 2.338 -1.340", "Ta 3.817 0.000 2.686", "Ta -3.817 0.000 -2.686", "Ta 0.000 -4.674 0.000"]}, "notes_on_the_results": {"doubts": ["The two farthest sites differ by 0.017 eV, or 27% of the largest energy near the fault, so the reference is that uncertain.", "In PBEsol the largest moments at the main sites are 0, 1.56 and 0 μB, unlike r²SCAN's, so its energies are of another magnetic state.", "In RPBE the largest moments at the main sites are 1.95, 2.44 and 1.64 μB, unlike r²SCAN's, so its energies are of another magnetic state."]}, "run_times": ["r²SCAN relaxation of the perfect crystal, in the DFT code (1 atoms): 18 s on 8 vCPUs (AMD EPYC).", "a search of a boundary's structures on the learned potential PET-MAD (26 atoms): 58 s on 16 vCPUs (AMD EPYC).", "r²SCAN relaxation of a fault, with single points of it and of the perfect crystal, in the DFT code, in which at least one calculation stopped for want of memory (26 atoms): 2,275 s on 16 vCPUs (AMD EPYC).", "a search of a guest's sites and forms on the learned potential PET-MAD (156 atoms): 43 s on 16 vCPUs (AMD EPYC).", "r²SCAN runs of the wide cell without a guest, in the DFT code, 2 runs (156 atoms): 655 to 1,662 s each on 16 vCPUs (AMD EPYC, Intel Xeon).", "r²SCAN relaxation and single point of a guest at one site, in the DFT code (156 atoms): 3,564 s on 32 vCPUs (AMD EPYC).", "r²SCAN relaxation and single point of a guest at one site, in the DFT code, 4 runs (156 atoms): 168 to 185 s each on one H100.", "PBEsol search for the perfect crystal's volume, in the DFT code (1 atoms): 7 s on 8 vCPUs (AMD EPYC).", "PBEsol single points on r²SCAN's structures, in the DFT code, 3 runs (156 atoms): 67 to 109 s each on one H100.", "RPBE search for the perfect crystal's volume, in the DFT code (1 atoms): 6 s on 8 vCPUs (AMD EPYC).", "RPBE single points on r²SCAN's structures, in the DFT code, 3 runs (156 atoms): 58 to 69 s each on one H100."]}